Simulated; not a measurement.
{"reaction": "MoO2Br2 + Si(NH2)3 → MoO2Br + SiBr(NH2)3", "site": "Si(NH2)3 stands for a K centre, which is a threefold Si with an unpaired electron. The surface is silicon nitride.", "what": "Abstraction. It breaks Mo–Br, and makes Si–Br.", "about": "In area-selective deposition, unwanted growth often starts at a few sites or flaws of the surface that should stay bare. This is one first reaction at such a site, of a precursor, a fragment of one, an inhibitor, a co-reactant or a by-product. The second reactant is a small molecule that stands for one site of a surface, and its other groups only cap the bonds that would go on into the solid. It's free in the gas, so it lacks the solid's stiffness, crowding and neighbouring sites, and a cap that bends round and binds can set a value or a trend. Each molecule is taken as a monomer, though some dimerise, as many of Al's do. The entropies and rates are those of two free molecules, so they don't give a chance of sticking to a surface. The reaction was listed by rule, so the same pair may react faster in another way, and its molecules may never have been made. A complex may be held by a cap, and needn't be the lowest. Formulas show which atoms were joined at the start, and no multiple bonds.", "method": {"program": "PySCF 2.15.1, in Gaussian basis sets with density fitting. Elements beyond Kr have scalar-relativistic core potentials, and lighter ones no relativity.", "search": "The learned potential OrbMol-v2 searched each molecule's shapes, conformers and spins. It sought the path from random guesses with the bonds half made, and by drawing the free molecules together, and followed each saddle down on both sides. Isomers of one complex are taken to interconvert freely.", "structures": "The lowest few forms of each molecule and the lowest path's saddles were relaxed in ωB97X-D3(BJ), in def2-TZVP with def2-SVP on C and H. So were that path's intermediates, and the reactants' complex and the deepest one where the potential binds them by over 34 kJ/mol, in one whole spin. That functional also gave the harmonic vibrations (by finite differences), the dipoles, the Mayer bond orders and the Hirshfeld charges, whose free atoms are spherical, spin-restricted Hartree–Fock ones.", "energies": "Single points on those structures in def2-TZVPD, with no counterpoise correction. ωB97M-V is the main method, and each molecule has the spin that is lowest in it. Open shells are unrestricted, and so is a singlet saddle, pair's complex or molecule with a partly filled d shell, where ωB97X-D3(BJ) finds that lower. Those states were tested for stability only in that functional, from which the others start. The d⁰ molecules of Cr, Ru and Os were tested too, unless a doubt says otherwise, but are taken as open shells only where all four functionals prefer that by 8 kJ/mol or more, since exact exchange favours it. Other singlet molecules are restricted and untested. r²SCAN has no exact exchange, and usually puts barriers too low. Spin–orbit coupling is left out, but for the levels of free O, OH and halogen atoms, which are from separate first-order PBE0 runs in our DFT code.", "CCSD(T)": "On restricted Hartree–Fock orbitals with a frozen core, in def2-TZVPP, plus MP2's change on going to def2-QZVPP. It isn't extrapolated to a complete basis. Transition metals' outer s and p shells, and the d shells of Ga to Br and In to I, are correlated in these valence bases with no counterpoise correction, which overbinds their saddles and complexes (by up to 26 kJ/mol, or 39%, in a few tests in MP2).", "thermal_terms": "Ideal gases at 1 bar, of rigid rotors with unscaled harmonic vibrations, each in one conformer. The entropy of modes under about 100 cm⁻¹ is damped by Grimme's formula. All the methods share these terms."}, "known_errors": ["Against measurements on small molecules, ωB97M-V missed three of our five marks. Its reaction enthalpies are off by 7 kJ/mol on average (8%) in 27 cases with no transition metal, which passed, and by 20 (24%) in 14 with one, which missed. Its 16 rates of abstraction are off threefold on average, which passed. Its 12 other rates are off twentyfold, and their changes between like cases by 106%, which missed. The worst are its only two of transition metals: Ti(NMe2)4 with NH3 is ten million times too slow, for no known reason, and Fe(CO)4 with H2, which changes spin, 20,000 times too fast. Its 20 activation energies are off by 7 kJ/mol (42%), which missed. In that order CCSD(T), which lacks that Ti case, is off by 6%, 16%, elevenfold, eightfold and 21%. Four more cases have no calculated rate. Nearly all the rates are of silanes and germanes, and none is of Mo, W, Ru, Rh or Ir, nor of an exchange between centres, a silylation, an addition to an oxo or a transfer of O.", "In 47 random cases with a rate, most of them small, a separate search from other random starts gave one over ten times higher in 1 (2%), by 300,000 times, and over ten times lower in 2.", "DFT refines only the potential's lowest saddle for a stage, unless that fails. ", "No site's model was checked against a measurement on a surface. So a small difference between two sites may be chance."], "molecules": {"MoO2Br2": {"spin": "singlet", "reacting_bonds": ["Mo–Br 2.38 Å, order 1.03"], "charges_e": ["Mo +0.83"], "dipole_D": 1.25, "symmetry_number": 2}, "Si(NH2)3": {"spin": "doublet", "dipole_D": 0.23, "symmetry_number": 3}, "MoO2Br": {"spin": "doublet", "charges_e": ["Mo +0.83"], "dipole_D": 2.05, "symmetry_number": 1}, "SiBr(NH2)3": {"spin": "singlet", "reacting_bonds": ["Si–Br 2.24 Å, order 1.05"], "charges_e": ["Si +0.43"], "dipole_D": 2.72, "symmetry_number": 1}}, "reaction_enthalpy_at_298_K_kJ_mol": {"ωB97M-V": -99.8, "PW6B95-D3(BJ)": -73.2, "PBE0-D3(BJ)": -67.7, "r²SCAN-D4": -48.3, "CCSD(T)": -80.2, "range": "51.5 kJ/mol, 70% of their mean size", "signs": "agree"}, "of_which_zero_point_kJ_mol": 2.9, "reaction_entropy_at_298_K_J_mol_K": 7.7, "ωB97M-V_reaction_free_energy_at_1_bar_kJ_mol": {"100 °C": -102.8, "200 °C": -103.8, "300 °C": -104.8, "400 °C": -105.8}, "paths": [{"whole_spin": "doublet", "tries": 100, "path": "The lowest found, which DFT didn't confirm whole, so it has no rate. A lower one may exist.", "stages": [{"no_saddle_in_DFT": "On the potential the free reactants can fall together into an intermediate with both the old and the new bonds with no barrier. ωB97X-D3(BJ) single points at 17 places on that approach, from +6 to -218 kJ/mol over those molecules in their lowest spins, rise by 22 kJ/mol, so there may be a barrier of up to about that, but a search from their top found no saddle of this reaction."}, {"no_barrier": "On the potential the free products can fall together into an intermediate with both the old and the new bonds with no barrier. ωB97X-D3(BJ) single points at 20 places on that approach, from +5 to -141 kJ/mol over those molecules in their lowest spins, show none over 4 kJ/mol, though one between two of them wouldn't show, and that functional and basis tend to bind more than ωB97M-V does."}], "lowest_complexes_found": [{"what": "the products' complex", "enthalpy_over_the_free_reactants_at_298_K_kJ_mol": {"ωB97M-V": -256.7, "PW6B95-D3(BJ)": -225.6, "PBE0-D3(BJ)": -224.5, "r²SCAN-D4": -192.2, "range": "64.5 kJ/mol, 29% of their mean size", "signs": "agree"}, "entropy_at_298_K_J_mol_K": -178.2, "parting": ["Mo–Br 5.18 Å, order 0.00"], "forming": ["Si–Br 2.21 Å, order 1.17"], "other_bonds_between_the_two": ["Mo–N 2.16 Å, order 0.55"], "charge_on_the_first_reactants_atoms_e": -0.43, "spin_on_them": 0.95}, {"what": "an intermediate with both the old and the new bonds", "enthalpy_over_the_free_reactants_at_298_K_kJ_mol": {"ωB97M-V": -201.5, "PW6B95-D3(BJ)": -176.5, "PBE0-D3(BJ)": -170.4, "r²SCAN-D4": -140.8, "range": "60.7 kJ/mol, 35% of their mean size", "signs": "agree"}, "entropy_at_298_K_J_mol_K": -168.3, "parting": ["Mo–Br 2.56 Å, order 0.59"], "forming": ["Si–Br 2.39 Å, order 0.71"], "charge_on_the_first_reactants_atoms_e": -0.37, "spin_on_them": 0.97}, {"what": "the reactants' complex", "enthalpy_over_the_free_reactants_at_298_K_kJ_mol": {"ωB97M-V": -99.4, "PW6B95-D3(BJ)": -97.0, "PBE0-D3(BJ)": -92.4, "r²SCAN-D4": -84.9, "range": "14.5 kJ/mol, 16% of their mean size", "signs": "agree"}, "entropy_at_298_K_J_mol_K": -202.9, "parting": ["Mo–Br 2.53 Å, order 0.85"], "forming": ["Si–Br 3.19 Å, order 0.11"], "other_bonds_between_the_two": ["Mo–N 2.43 Å, order 0.32", "Mo–N 2.43 Å, order 0.32"], "charge_on_the_first_reactants_atoms_e": -0.26, "spin_on_them": 0.07}]}], "doubts": ["Some of these results are doubtful; see the notes after them."], "notes_on_the_results": {"doubts": ["The pair has a bound form at -257 kJ/mol in ωB97M-V, far under both the free reactants and the products. Unless only a cap holds that, the molecule may stay on the site instead, or react in another way.", "At 100 °C and 1 bar a complex's free energy in ωB97M-V is 86 kJ/mol under both the free reactants' and the products'. So once collisions have cooled it the pair can be held there."]}, "run_times": ["search over shapes, conformers and spins, with the learned potential OrbMol-v2, 4 runs (4 to 11 atoms): 14 to 40 s each on 4 vCPUs (AMD EPYC, Intel Xeon).", "ωB97X-D3(BJ) relaxations and vibrations, and single points in four functionals, in PySCF, 3 runs (5 to 11 atoms): 205 to 280 s each on 8 vCPUs (AMD EPYC, Intel Xeon).", "ωB97X-D3(BJ) relaxations and vibrations, and single points in four functionals, in PySCF (4 atoms): 415 s on 16 vCPUs (AMD EPYC).", "search for a reaction's path, with the learned potential OrbMol-v2 (15 atoms): 295 s on 16 vCPUs (AMD EPYC).", "ωB97X-D3(BJ) single points along a path, and a saddle search from its top, in PySCF (15 atoms): 5,738 s on 16 vCPUs (AMD EPYC).", "ωB97X-D3(BJ) single points along a path, in PySCF (15 atoms): 2,865 s on 16 vCPUs (AMD EPYC).", "ωB97X-D3(BJ) relaxation of a complex, its vibrations, and single points in four functionals, in PySCF, 3 runs (15 atoms): 2,942 to 3,592 s each on 16 vCPUs (AMD EPYC, Intel Xeon).", "CCSD(T) in a triple-zeta basis, and MP2 in that and a quadruple-zeta one, in PySCF, 3 runs (4 to 10 atoms): 573 to 796 s each on 8 vCPUs (AMD EPYC).", "CCSD(T) in a triple-zeta basis, and MP2 in that and a quadruple-zeta one, in PySCF (11 atoms): 594 s on 16 vCPUs (AMD EPYC)."]}